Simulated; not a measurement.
{"property": "nucleation of a metal on a surface: a small cluster, flat against heaped", "metal": "W", "atoms": 5, "substrate": "α-cristobalite SiO₂(101) with 4.9 Si–H per nm²", "series": ["W clusters on α-cristobalite SiO₂(101) with 4.9 Si–H per nm², by the number of atoms", "Clusters of 5 atoms on α-cristobalite SiO₂(101) with 4.9 Si–H per nm², by the metal", "Clusters of 5 W atoms, by the substrate"], "slab": "The slab was cut from the bulk crystal, with two sheets of tetrahedra. Its lowest layers are held at the bulk's places, and their cut bonds are capped with H. Its top was annealed with the learned potential PET-MAD-S 1.6, and r²SCAN+rVV10 then chose among several forms. Its cell has 104 atoms.", "method": "Plane-wave PAW DFT, with a dipole correction, a 2×2 k-mesh and 0.03 eV of Gaussian smearing, from which the energies are extrapolated to none. r²SCAN+rVV10 (cutoff 570 eV) chose the structures. PBEsol (510 eV) and rev-vdW-DF2 (510 eV) relaxed those again wherever they give a value, with no wider search. All are on r²SCAN+rVV10's lattice. In the DFT code each final energy had a search for lower electronic states with collinear spins, which doesn't try every magnetic order. There is no spin–orbit, zero-point or thermal term, and no vibrations were calculated. The free atom is in each method's lowest state, which needn't be the real atom's.", "search": "The learned potentials PET-MAD-S v1.6.0 and PET-OMat-S v1.0.0 (with D3) and a third one relaxed 506 random, grown and altered starts, and any that split or came within 4.3 Å of its periodic image was dropped. r²SCAN+rVV10 at 450 eV on a 1×1 k-mesh shifted off Γ began to relax 21 of their low structures, and went on with 7, of which 2 had the full settings. A potential also chose some of the relaxations' steps, but every structure here ends on DFT's own forces (at most 0.06 eV/Å, or 0.08 in the other relaxed methods).", "definitions": "A cluster is heaped if an atom sits on top of others, or stands over 1.2 Å above one and clearly further from the slab, so an upright one counts. Any other is called flat, and can be tilted, puckered or even three-dimensional. Either may be a saddle. One under which a bond of the slab has parted counts apart, as reacted. Reactions, alloying and defects weren't searched for. But for their difference, the energies are of the lower of flat and heaped, and a positive binding is a gain.", "known_errors": "This method missed our own marks against measurements. In r²SCAN+rVV10, dimers' binding on metals had a median error of 47% (0.09 eV; always guessing the measured median gives 34%), too strong in 6 of 14, with the right sign in 10 of 11 changes over 0.1 eV. Lone atoms' binding, nearly all on metals, had a median error of 26% (0.53 eV; always guessing the measured median gives 15%), too strong in 21 of 26, with the right sign in 48 of 62 changes over 0.1 eV. Whether the flat cluster of six is the lower gave the observed wetting in 50 of 59 pairs, and wrongly said 'wets' in 9 and 'does not wet' in 0, while guessing that metals alone are wetted gets 50. No nitride, silica or passivated face was among these. A search of twice the effort from another seed, on 25 random pairs of this sort, ended over 0.1 eV lower for 8 of 129 structures and as much higher for 1 (by at most 1.2 eV, or 11% of that one's binding against free atoms). It found 6 forms that the first hadn't, and missed 3. With a denser mesh (and a metal one layer thicker) or a wider sheet, the binding per atom of 12 clusters of four against free atoms moved by at most 0.09 eV (2%). Heaped less flat moved by at most 0.11 eV (10% of its mean size), but for one case whose new search missed the lowest heap, by 2.0 eV.", "doubts": ["Some of these results are doubtful; see the notes after them."], "energies_eV": {"binding per atom, against lone adatoms": {"r²SCAN+rVV10": 3.76, "rev-vdW-DF2": 4.47}, "binding of the last atom, against a lone adatom": {"r²SCAN+rVV10": 5.9, "rev-vdW-DF2": 6.47}, "energy per atom over the bulk metal": {"r²SCAN+rVV10": 4.17, "rev-vdW-DF2": 3.86}, "binding per atom, against free atoms": {"r²SCAN+rVV10": 4.18, "rev-vdW-DF2": 4.87}, "binding against two clusters, of 3 and 2 atoms": {"r²SCAN+rVV10": 7.15}}, "agreement_on_the_sign": {"binding per atom, against lone adatoms": "all 2 methods agree"}, "changes_of_form": ["In PBEsol the heaped cluster reacted with the surface."], "forms_not_found": {"flat": "Of the flat structures that r²SCAN+rVV10 followed, 2 became heaped and 3 reacted with the surface."}, "reacted_over_the_lowest_intact_in_r²SCAN+rVV10_eV": -3.45, "structures_in_r²SCAN+rVV10": {"surface_cell_ang": [[12.86, 0.0], [-2.05, 12.69]], "heaped": {"shape": "three-dimensional", "raised_atoms": 3, "distances_between_neighbours_ang": [2.31, 2.32, 2.35, 2.39, 2.44, 2.44, 2.49, 2.86, 2.88], "each_atom's_nearest_in_the_slab_ang": ["O 2.42", "O 2.30, O 2.42", "H 3.47", "H 3.91", "O 4.17"], "heights_over_the_clean_slab's_highest_atom_but_H_ang": [1.97, 1.68, 3.79, 4.05, 3.88], "largest_move_of_a_slab_atom_but_H_ang": 0.38, "bader_charge_e": 0.2, "atoms'_Hirshfeld_moments_muB": [0.5, 0.0, 0.4, 0.4, 0.6], "moment_of_the_cell_muB": 2.0, "highest_filled_and_lowest_empty_level_on_the_mesh_from_the_vacuum_eV": [-3.46, -2.77], "binding_within_the_cluster_lifted_off_and_frozen_eV": 19.2, "binding_of_that_frozen_cluster_to_the_slab_eV": 1.7, "distance_to_its_periodic_image_ang": 10.2, "atoms_from_its_middle_ang": ["W -1.37 0.48 -1.10", "W 0.71 -0.48 -1.39", "W 0.00 1.35 0.71", "W -0.86 -0.78 0.98", "W 1.52 -0.56 0.81"], "nearest_slab_atoms_ang": ["O 0.95 -2.08 -3.04", "O -2.68 1.06 -3.06", "O 1.84 0.23 -3.40", "Si 1.87 -1.24 -4.11", "H -4.30 -0.27 -1.71", "Si 1.09 1.72 -3.53", "H 1.13 2.56 -2.34", "Si -0.42 -3.03 -3.01", "Si -4.08 0.18 -3.09"]}, "reacted": {"shape": "three-dimensional", "distances_between_neighbours_ang": [2.32, 2.36, 2.36, 2.4, 2.42, 2.43, 2.61, 2.83, 2.93], "each_atom's_nearest_in_the_slab_ang": ["O 2.24", "H 1.87, Si 2.63", "H 1.99, H 2.03", "H 2.20, O 2.39", "H 1.87, Si 2.54"], "heights_over_the_clean_slab's_highest_atom_but_H_ang": [1.59, 2.27, 3.76, 1.6, 2.45], "slab_bonds_parted": {"H–Si": 2}, "largest_move_of_a_slab_atom_but_H_ang": 0.27, "bader_charge_e": 1.92, "atoms'_Hirshfeld_moments_muB": [0.0, 0.0, 0.0, 0.0, 0.0], "moment_of_the_cell_muB": 0.0, "highest_filled_and_lowest_empty_level_on_the_mesh_from_the_vacuum_eV": [-4.28, -3.06], "distance_to_its_periodic_image_ang": 9.2, "atoms_from_its_middle_ang": ["W 0.15 -1.46 -0.74", "W -1.79 -0.31 -0.07", "W -0.07 0.50 1.42", "W -0.15 1.35 -0.73", "W 1.86 -0.08 0.12"], "nearest_slab_atoms_ang": ["H 1.69 -0.27 1.97", "H -1.79 -0.50 1.79", "H -1.18 3.26 -1.12", "O -0.46 -2.15 -2.78", "O 1.10 1.80 -2.71", "Si 2.44 0.85 -2.17", "Si -1.40 -0.63 -2.65", "H 2.25 -3.44 -1.42", "Si 0.00 1.69 -3.91", "Si -1.20 3.99 -2.46", "O -1.06 2.89 -3.62", "O -0.74 0.25 -3.89"]}}, "lone_adatom": {"binding_against_the_free_atom_eV": {"r²SCAN+rVV10": 0.42, "PBEsol": 0.5, "rev-vdW-DF2": 0.4}, "in_r²SCAN+rVV10": {"each_atom's_nearest_in_the_slab_ang": ["H 2.26, H 2.35"], "heights_over_the_clean_slab's_highest_atom_but_H_ang": [1.9], "largest_move_of_a_slab_atom_but_H_ang": 0.04, "bader_charge_e": 0.12, "atoms'_Hirshfeld_moments_muB": [5.4], "moment_of_the_cell_muB": 6.0, "highest_filled_and_lowest_empty_level_on_the_mesh_from_the_vacuum_eV": [-4.29, -1.74]}}, "free_atom's_unpaired_electrons": {"r²SCAN+rVV10": 6.0, "PBEsol": 6.0, "rev-vdW-DF2": 6.0, "HSE06+D3(BJ)": 6.0}, "bulk_metal_cohesive_energy_eV": {"r²SCAN+rVV10": 8.35, "PBEsol": 9.14, "rev-vdW-DF2": 8.73}, "clean_slab_in_r²SCAN+rVV10": {"band_edges_from_the_vacuum_on_a_2x2_mesh_through_Gamma_eV": [-8.14, -0.75]}, "other_runs": "Those of the lone adatom, the clean slab and the other references are in this pair's record of two atoms, and each smaller cluster's in its own.", "notes_on_the_results": {"doubts": ["With 1, 2, 3, 4 and 5 W a reacted structure lies lower in r²SCAN+rVV10, so the intact ones that the energies use are only metastable."]}, "run_times": ["relaxations with a learned potential, and not DFT, 4 runs (109 atoms): 3 to 38 s each on one shared H100.", "search for a cluster's structures on the learned potential PET-MAD-S v1.6.0 (109 atoms): 1,560 s on 8 vCPUs (AMD EPYC).", "search for a cluster's structures on the learned potential PET-OMat-S v1.0.0 (109 atoms): 995 s on 8 vCPUs (AMD EPYC).", "r²SCAN+rVV10 points of a first look at a cluster (first steps chosen on PET-OMat-S v1.0.0, corrected to them), in the DFT code, 11 runs (109 atoms): 320 to 1,374 s each on 8 vCPUs (AMD EPYC, AMD EPYC 9755, Intel Xeon).", "r²SCAN+rVV10 points of a first look at a cluster, in the DFT code, 8 runs (109 atoms): 266 to 1,916 s each on 8 vCPUs (AMD EPYC, AMD EPYC 9755, Intel Xeon).", "r²SCAN+rVV10 points of a first look at a cluster (first steps chosen on PET-MAD-S v1.6.0, corrected to them), in the DFT code, 2 runs (109 atoms): 331 to 795 s each on 8 vCPUs (AMD EPYC, Intel Xeon).", "r²SCAN+rVV10 points that relax a cluster (first steps chosen on PET-OMat-S v1.0.0, corrected to them), in the DFT code, 4 runs (109 atoms): 543 to 3,068 s each on 8 vCPUs (AMD EPYC, Intel Xeon).", "r²SCAN+rVV10 points that relax a cluster (first steps chosen on PET-MAD-S v1.6.0, corrected to them), in the DFT code, 2 runs (109 atoms): 134 to 4,042 s each on 8 vCPUs (AMD EPYC, Intel Xeon).", "r²SCAN+rVV10 points that relax a cluster, in the DFT code (109 atoms): 395 s on 8 vCPUs (Intel Xeon).", "r²SCAN+rVV10 points that relax a cluster, with the search for lower states, in the DFT code (109 atoms): 1,164 s on 16 vCPUs (Intel Xeon).", "r²SCAN+rVV10 points that relax a cluster, with the search for lower states (first steps chosen on PET-MAD-S v1.6.0, corrected to them), in the DFT code (109 atoms): 740 s on 16 vCPUs (AMD EPYC).", "PBEsol points that relax a cluster, with the search for lower states, in the DFT code, 3 runs (109 atoms): 226 to 2,683 s each on 16 vCPUs (AMD EPYC, Intel Xeon).", "rev-vdW-DF2 points that relax a cluster, with the search for lower states, in the DFT code (109 atoms): 688 s on 16 vCPUs (Intel Xeon).", "r²SCAN+rVV10 single points of a cluster lifted off its slab, with the search for lower states, in the DFT code (5 atoms): 577 s on 8 vCPUs (AMD EPYC 9755)."]}